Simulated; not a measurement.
{"reaction": "Ni(CO)3 + HF → NiHF(CO)3", "what": "Oxidative addition in the gas: the metal inserts into the F–H bond of HF.", "about": "One reaction of two uncharged molecules in the gas. The first is a precursor for atomic layer or chemical vapour deposition, a fragment of one or the product of its earlier exchanges, and the other a co-reactant, etchant, by-product or radical that it may meet. Such reactions run where doses overlap, and are only analogues of those on a surface. The reaction was listed by rule, so the same pair may react faster in another way, and its molecules may never have been made. Each is taken as a monomer, though some, such as BH3 and many of Al's, dimerise. Formulas show which atoms are joined, and no multiple bonds.", "method": {"program": "PySCF 2.15.1, in Gaussian basis sets with density fitting. Elements beyond Kr have scalar-relativistic core potentials, and lighter ones no relativity.", "search": "The learned potential OrbMol-v2 searched each molecule's shapes, conformers and spins. It sought the path from random guesses with the bonds half made, and by drawing the free molecules together, and followed each saddle down on both sides. Isomers of one complex are taken to interconvert freely.", "structures": "The lowest few forms of each molecule and the lowest path's saddles were relaxed in ωB97X-D3(BJ), in def2-TZVP with def2-SVP on C and H. So were that path's intermediates, and the reactants' complex and the deepest one where the potential binds them by over 34 kJ/mol, in one whole spin. That functional also gave the harmonic vibrations (by finite differences), the dipoles, the Mayer bond orders and the Hirshfeld charges, whose free atoms are spherical, spin-restricted Hartree–Fock ones.", "energies": "Single points on those structures in def2-TZVPD, with no counterpoise correction. ωB97M-V is the main method, and each molecule has the spin that is lowest in it. Open shells are unrestricted, and so is a singlet saddle, pair's complex or molecule with a partly filled d shell, where ωB97X-D3(BJ) finds that lower. Those states were tested for stability only in that functional, from which the others start. The d⁰ molecules of Cr, Ru and Os were tested too, unless a doubt says otherwise, but are taken as open shells only where all four functionals prefer that by 8 kJ/mol or more, since exact exchange favours it. Other singlet molecules are restricted and untested. r²SCAN has no exact exchange, and usually puts barriers too low. Spin–orbit coupling is left out, but for the levels of free O, OH and halogen atoms, which are from separate first-order PBE0 runs in our DFT code.", "CCSD(T)": "On restricted Hartree–Fock orbitals with a frozen core, in def2-TZVPP, plus MP2's change on going to def2-QZVPP. It isn't extrapolated to a complete basis. Transition metals' outer s and p shells, and the d shells of Ga to Br and In to I, are correlated in these valence bases with no counterpoise correction, which overbinds their saddles and complexes (by up to 26 kJ/mol, or 39%, in a few tests in MP2).", "thermal_terms": "Ideal gases at 1 bar, of rigid rotors with unscaled harmonic vibrations, each in one conformer. The entropy of modes under about 100 cm⁻¹ is damped by Grimme's formula. All the methods share these terms.", "rates": "Transition-state theory from the free reactants over each saddle, with Eckart's tunnelling. That is in series with their meeting, as hard spheres 5 Å across, and with the products' parting, by detailed balance with such a meeting (or for a single product, with its falling apart at kT/h). They're forward rates, in the limit of high pressure, with any complex in a steady state. An error of 10 kJ/mol changes one eightfold at 300 °C. The shared entropies' error can be tenfold too, and isn't in the spread."}, "known_errors": ["Against measurements on small molecules, ωB97M-V missed three of our five marks. Its reaction enthalpies are off by 7 kJ/mol on average (8%) in 27 cases with no transition metal, which passed, and by 20 (24%) in 14 with one, which missed. Its 16 rates of abstraction are off threefold on average, which passed. Its 12 other rates are off twentyfold, and their changes between like cases by 106%, which missed. The worst are its only two of transition metals: Ti(NMe2)4 with NH3 is ten million times too slow, for no known reason, and Fe(CO)4 with H2, which changes spin, 20,000 times too fast. Its 20 activation energies are off by 7 kJ/mol (42%), which missed. In that order CCSD(T), which lacks that Ti case, is off by 6%, 16%, elevenfold, eightfold and 21%. Four more cases have no calculated rate. Nearly all the rates are of silanes and germanes, and none is of Mo, W, Ru, Rh or Ir, nor of an exchange between centres, a silylation, an addition to an oxo or a transfer of O.", "In 47 random cases with a rate, most of them small, a separate search from other random starts gave one over ten times higher in 1 (2%), by 300,000 times, and over ten times lower in 2.", "DFT refines only the potential's lowest saddle for a stage, unless that fails. "], "molecules": {"Ni(CO)3": {"spin": "singlet", "charges_e": ["Ni -0.04"], "dipole_D": 0.0, "symmetry_number": 6}, "HF": {"spin": "singlet", "reacting_bonds": ["F–H 0.93 Å, order 0.97"], "charges_e": ["F -0.22"], "dipole_D": 1.9, "symmetry_number": 1}, "NiHF(CO)3": {"spin": "singlet", "reacting_bonds": ["Ni–F 1.84 Å, order 0.74", "Ni–H 1.44 Å, order 0.84"], "charges_e": ["Ni +0.04"], "dipole_D": 3.61, "symmetry_number": 3}}, "the_parted_bond_in_the_product": "F–H 3.28 Å, order 0.03", "reaction_enthalpy_at_298_K_kJ_mol": {"ωB97M-V": 82.6, "PW6B95-D3(BJ)": 98.3, "PBE0-D3(BJ)": 105.1, "r²SCAN-D4": 89.3, "CCSD(T)": 81.6, "range": "23.5 kJ/mol, 26% of their mean size", "signs": "agree"}, "of_which_zero_point_kJ_mol": 1.1, "reaction_entropy_at_298_K_J_mol_K": -127.7, "ωB97M-V_reaction_free_energy_at_1_bar_kJ_mol": {"100 °C": 130.6, "200 °C": 143.9, "300 °C": 157.2, "400 °C": 170.4}, "paths": [{"whole_spin": "singlet", "tries": 192, "path": "The lowest found. A lower one may exist.", "stages": [{"saddle_between": "the reactants' complex and the product, by descents in DFT", "imaginary_mode_cm-1": "726i", "enthalpy_over_the_free_reactants_at_298_K_kJ_mol": {"ωB97M-V": 152.4, "PW6B95-D3(BJ)": 162.4, "PBE0-D3(BJ)": 162.1, "r²SCAN-D4": 133.5, "CCSD(T)": 140.3, "range": "28.9 kJ/mol, 19% of their mean size", "signs": "agree"}, "of_which_zero_point_kJ_mol": -3.0, "entropy_at_298_K_J_mol_K": -122.3, "parting": ["F–H 1.64 Å, order 0.16"], "forming": ["Ni–F 1.93 Å, order 0.56", "Ni–H 1.42 Å, order 0.67"], "charge_on_the_first_reactants_atoms_e": 0.29, "structure_Å": "Ni 0.00 0.00 0.00; C 0.26 -1.02 -1.51; O 0.47 -1.66 -2.43; C 0.00 -0.78 1.67; O 0.05 -1.28 2.69; C -1.76 0.69 -0.19; O -2.78 1.15 -0.31; F 1.13 1.57 -0.03; H 1.42 -0.04 0.12"}]}], "rates": {"°C": [100, 200, 300, 400], "log10_rate_constant_cm3_per_molecule_and_s": {"ωB97M-V": [-34.0, -29.4, -26.4, -24.3], "PW6B95-D3(BJ)": [-35.4, -30.5, -27.3, -25.0], "PBE0-D3(BJ)": [-35.4, -30.5, -27.3, -25.0], "r²SCAN-D4": [-31.4, -27.3, -24.7, -22.8], "CCSD(T)": [-32.3, -28.1, -25.3, -23.3], "range": [4.0, 3.2, 2.6, 2.2]}, "ωB97M-V_log10_chance_per_collision": [-24.7, -20.2, -17.2, -15.1], "ωB97M-V_limited_at_300_°C_by": "a saddle", "ωB97M-V_tunnelling_factor_at_the_highest_saddle": [1.4, 1.2, 1.2, 1.1]}, "doubts": ["A single product has to lose its energy in collisions, so at a reactor's low pressure the rate can be far lower, or the product may fall apart in another way.", "Some of these results are doubtful; see the notes after them."], "notes_on_the_results": {"doubts": ["CCSD(T) is unsure for NiHF(CO)3, whose T1 diagnostic is 0.050.", "CCSD(T) is unsure for the singlet saddle, whose T1 diagnostic is 0.053.", "The product's values are for its lowest isomer, whose new ligands are 180° apart. The path may end in a higher isomer that has them side by side, and no way between the two was sought."]}, "run_times": ["search over shapes, conformers and spins, with the learned potential OrbMol-v2, 3 runs (2 to 9 atoms): 12 to 26 s each on 4 vCPUs (AMD EPYC, Intel Xeon).", "ωB97X-D3(BJ) relaxations and vibrations, and single points in four functionals, in PySCF, 2 runs (7 to 9 atoms): 214 to 506 s each on 8 vCPUs (AMD EPYC, Intel Xeon).", "ωB97X-D3(BJ) relaxations and vibrations, and single points in four functionals, in PySCF (2 atoms): 10 s on 4 vCPUs (AMD EPYC).", "search for a reaction's path, with the learned potential OrbMol-v2, 2 runs (9 atoms): 127 to 382 s each on 16 vCPUs (AMD EPYC, Intel Xeon).", "ωB97X-D3(BJ) saddle search and vibrations, and single points in four functionals, in PySCF (9 atoms): 1,929 s on 8 vCPUs (AMD EPYC).", "CCSD(T) in a triple-zeta basis, and MP2 in that and a quadruple-zeta one, in PySCF, 3 runs (7 to 9 atoms): 718 to 3,365 s each on 16 vCPUs (AMD EPYC).", "CCSD(T) in a triple-zeta basis, and MP2 in that and a quadruple-zeta one, in PySCF (2 atoms): 4 s on 4 vCPUs (AMD EPYC)."]}